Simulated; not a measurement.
{"series": "Reactions of Rh(EtCp)(CO)2 in the gas: exchange at Rh–EtCp", "what_changes": "the other molecule", "about": "These values are gathered from the members' own records, and the series may have further members that aren't given here. A pair of members is compared in the methods that have both. The methods disagree on it if two put it in opposite orders, each by more than any stated margin, and it's otherwise too close to tell if one is within that margin. Signs are counted likewise. A percentage is null where the mean size is within the margin. Agreement between methods doesn't show that they're right.", "quantities": [{"quantity": "the reaction's enthalpy at 298 K, in kJ/mol", "methods_and_checks": ["Single points in def2-TZVPD in PySCF, on ωB97X-D3(BJ) structures (or in a few cases ωB97X-V's) that the learned potential OrbMol-v2 proposed, with harmonic thermal terms. Each is one reaction of free molecules in the gas, which was listed by rule, and the pair may react faster in another way. Against measurements on small molecules, ωB97M-V missed three of our five marks. Its reaction enthalpies are off by 7 kJ/mol on average (8%) in 27 cases with no transition metal, which passed, and by 20 (24%) in 14 with one, which missed. Its 16 rates of abstraction are off threefold on average, which passed. Its 12 other rates are off twentyfold, and their changes between like cases by 106%, which missed. The worst are its only two of transition metals: Ti(NMe2)4 with NH3 is ten million times too slow, for no known reason, and Fe(CO)4 with H2, which changes spin, 20,000 times too fast. Its 20 activation energies are off by 7 kJ/mol (42%), which missed. In that order CCSD(T), which lacks that Ti case, is off by 6%, 16%, elevenfold, eightfold and 21%. Four more cases have no calculated rate. Nearly all the rates are of silanes and germanes, and none is of Mo, W, Ru, Rh or Ir, nor of an exchange between centres, a silylation, an addition to an oxo or a transfer of O."], "members": [{"member": "Rh(EtCp)(CO)2 + Al(CH3)3 → Rh(CH3)(CO)2 + Al(EtCp)(CH3)2 (EtCp is ethylcyclopentadienyl, C7H9)", "note": "Its own record has doubts.", "ωB97M-V": 151.3, "PW6B95-D3(BJ)": 144.7, "PBE0-D3(BJ)": 149.2, "r²SCAN-D4": 153.3}, {"member": "Rh(EtCp)(CO)2 + AlCl3 → RhCl(CO)2 + Al(EtCp)Cl2 (EtCp is ethylcyclopentadienyl, C7H9)", "ωB97M-V": 145.9, "PW6B95-D3(BJ)": 136.2, "PBE0-D3(BJ)": 139.2, "r²SCAN-D4": 147.7}, {"member": "Rh(EtCp)(CO)2 + AlH3 → RhH(CO)2 + AlH2(EtCp) (EtCp is ethylcyclopentadienyl, C7H9)", "ωB97M-V": 86.1, "PW6B95-D3(BJ)": 79.6, "PBE0-D3(BJ)": 85.2, "r²SCAN-D4": 95.8}, {"member": "Rh(EtCp)(CO)2 + CH3CH2OH → Rh(CH3CH2O)(CO)2 + EtCpH (EtCp is ethylcyclopentadienyl, C7H9)", "ωB97M-V": 151.7, "PW6B95-D3(BJ)": 152.4, "PBE0-D3(BJ)": 150.2, "r²SCAN-D4": 139.8}, {"member": "Rh(EtCp)(CO)2 + CH3OH → Rh(CH3O)(CO)2 + EtCpH (EtCp is ethylcyclopentadienyl, C7H9)", "ωB97M-V": 157.2, "PW6B95-D3(BJ)": 158.0, "PBE0-D3(BJ)": 156.5, "r²SCAN-D4": 146.4}, {"member": "Rh(EtCp)(CO)2 + CH3SH → Rh(CH3S)(CO)2 + EtCpH (EtCp is ethylcyclopentadienyl, C7H9)", "note": "Its own record has doubts.", "ωB97M-V": 104.9, "PW6B95-D3(BJ)": 103.2, "PBE0-D3(BJ)": 100.8, "r²SCAN-D4": 101.5}, {"member": "Rh(EtCp)(CO)2 + HBr → RhBr(CO)2 + EtCpH (EtCp is ethylcyclopentadienyl, C7H9)", "ωB97M-V": 82.1, "PW6B95-D3(BJ)": 81.8, "PBE0-D3(BJ)": 79.2, "r²SCAN-D4": 83.3}, {"member": "Rh(EtCp)(CO)2 + HCOOH → Rh(HCOO)(CO)2 + EtCpH (EtCp is ethylcyclopentadienyl, C7H9)", "note": "Its own record has doubts.", "ωB97M-V": 66.3, "PW6B95-D3(BJ)": 71.2, "PBE0-D3(BJ)": 74.0, "r²SCAN-D4": 63.9}, {"member": "Rh(EtCp)(CO)2 + HCl → RhCl(CO)2 + EtCpH (EtCp is ethylcyclopentadienyl, C7H9)", "ωB97M-V": 99.9, "PW6B95-D3(BJ)": 100.6, "PBE0-D3(BJ)": 98.3, "r²SCAN-D4": 99.6}, {"member": "Rh(EtCp)(CO)2 + HI → RhI(CO)2 + EtCpH (EtCp is ethylcyclopentadienyl, C7H9)", "ωB97M-V": 71.9, "PW6B95-D3(BJ)": 69.0, "PBE0-D3(BJ)": 65.8, "r²SCAN-D4": 72.1}, {"member": "Rh(EtCp)(CO)2 + N2H4 → Rh(NH2NH)(CO)2 + EtCpH (EtCp is ethylcyclopentadienyl, C7H9)", "ωB97M-V": 95.2, "PW6B95-D3(BJ)": 93.8, "PBE0-D3(BJ)": 90.5, "r²SCAN-D4": 79.5}, {"member": "Rh(EtCp)(CO)2 + PH3 → Rh(PH2)(CO)2 + EtCpH (EtCp is ethylcyclopentadienyl, C7H9)", "ωB97M-V": 145.6, "PW6B95-D3(BJ)": 140.1, "PBE0-D3(BJ)": 133.1, "r²SCAN-D4": 137.1}, {"member": "Rh(EtCp)(CO)2 + SiH4 → Rh(SiH3)(CO)2 + EtCpH (EtCp is ethylcyclopentadienyl, C7H9)", "note": "Its own record has doubts.", "ωB97M-V": 126.8, "PW6B95-D3(BJ)": 125.4, "PBE0-D3(BJ)": 123.2, "r²SCAN-D4": 136.7}], "agreement": {"margin": 4.0, "all methods": {"on_each_member's_sign": {"agree": 13, "disagree": 0}, "on_each_pair's_order": {"agree": 64, "disagree": 5, "too_close_to_tell": 9}}, "PW6B95-D3(BJ) against ωB97M-V": {"on_each_member's_sign": {"agree": 13, "disagree": 0}, "on_each_pair's_order": {"agree": 73, "disagree": 0, "too_close_to_tell": 5}, "mean_difference": -2.22, "mean_absolute_difference_as_percent_of_the_mean_size": 2.9, "mean_absolute_difference_in_changes_between_members_as_percent_of_their_mean_size": 11.6}, "PBE0-D3(BJ) against ωB97M-V": {"on_each_member's_sign": {"agree": 13, "disagree": 0}, "on_each_pair's_order": {"agree": 73, "disagree": 1, "too_close_to_tell": 4}, "mean_difference": -3.05, "mean_absolute_difference_as_percent_of_the_mean_size": 3.7, "mean_absolute_difference_in_changes_between_members_as_percent_of_their_mean_size": 12.3}, "r²SCAN-D4 against ωB97M-V": {"on_each_member's_sign": {"agree": 13, "disagree": 0}, "on_each_pair's_order": {"agree": 65, "disagree": 3, "too_close_to_tell": 10}, "mean_difference": -2.17, "mean_absolute_difference_as_percent_of_the_mean_size": 5.2, "mean_absolute_difference_in_changes_between_members_as_percent_of_their_mean_size": 23.3}}}, {"quantity": "the enthalpy of the fastest path's highest saddle over the free reactants at 298 K, in kJ/mol", "methods_and_checks": ["Single points in def2-TZVPD in PySCF, on ωB97X-D3(BJ) structures (or in a few cases ωB97X-V's) that the learned potential OrbMol-v2 proposed, with harmonic thermal terms. Each is one reaction of free molecules in the gas, which was listed by rule, and the pair may react faster in another way. Against measurements on small molecules, ωB97M-V missed three of our five marks. Its reaction enthalpies are off by 7 kJ/mol on average (8%) in 27 cases with no transition metal, which passed, and by 20 (24%) in 14 with one, which missed. Its 16 rates of abstraction are off threefold on average, which passed. Its 12 other rates are off twentyfold, and their changes between like cases by 106%, which missed. The worst are its only two of transition metals: Ti(NMe2)4 with NH3 is ten million times too slow, for no known reason, and Fe(CO)4 with H2, which changes spin, 20,000 times too fast. Its 20 activation energies are off by 7 kJ/mol (42%), which missed. In that order CCSD(T), which lacks that Ti case, is off by 6%, 16%, elevenfold, eightfold and 21%. Four more cases have no calculated rate. Nearly all the rates are of silanes and germanes, and none is of Mo, W, Ru, Rh or Ir, nor of an exchange between centres, a silylation, an addition to an oxo or a transfer of O."], "members": [{"member": "Rh(EtCp)(CO)2 + Al(CH3)3 → Rh(CH3)(CO)2 + Al(EtCp)(CH3)2 (EtCp is ethylcyclopentadienyl, C7H9)", "note": "Its own record has doubts.", "ωB97M-V": 83.7, "PW6B95-D3(BJ)": 74.4, "PBE0-D3(BJ)": 79.5, "r²SCAN-D4": 77.2}, {"member": "Rh(EtCp)(CO)2 + AlCl3 → RhCl(CO)2 + Al(EtCp)Cl2 (EtCp is ethylcyclopentadienyl, C7H9)", "ωB97M-V": 14.0, "PW6B95-D3(BJ)": 8.0, "PBE0-D3(BJ)": 9.3, "r²SCAN-D4": 12.2}, {"member": "Rh(EtCp)(CO)2 + AlH3 → RhH(CO)2 + AlH2(EtCp) (EtCp is ethylcyclopentadienyl, C7H9)", "ωB97M-V": 12.0, "PW6B95-D3(BJ)": 6.3, "PBE0-D3(BJ)": 5.6, "r²SCAN-D4": 6.3}, {"member": "Rh(EtCp)(CO)2 + CH3CH2OH → Rh(CH3CH2O)(CO)2 + EtCpH (EtCp is ethylcyclopentadienyl, C7H9)", "ωB97M-V": 99.8, "PW6B95-D3(BJ)": 103.7, "PBE0-D3(BJ)": 88.5, "r²SCAN-D4": 71.0}, {"member": "Rh(EtCp)(CO)2 + CH3OH → Rh(CH3O)(CO)2 + EtCpH (EtCp is ethylcyclopentadienyl, C7H9)", "ωB97M-V": 102.2, "PW6B95-D3(BJ)": 105.9, "PBE0-D3(BJ)": 90.8, "r²SCAN-D4": 72.8}, {"member": "Rh(EtCp)(CO)2 + CH3SH → Rh(CH3S)(CO)2 + EtCpH (EtCp is ethylcyclopentadienyl, C7H9)", "note": "Its own record has doubts.", "ωB97M-V": 76.5, "PW6B95-D3(BJ)": 69.7, "PBE0-D3(BJ)": 47.3, "r²SCAN-D4": 43.0}, {"member": "Rh(EtCp)(CO)2 + HBr → RhBr(CO)2 + EtCpH (EtCp is ethylcyclopentadienyl, C7H9)", "ωB97M-V": 80.7, "PW6B95-D3(BJ)": 73.4, "PBE0-D3(BJ)": 64.0, "r²SCAN-D4": 58.5}, {"member": "Rh(EtCp)(CO)2 + HCOOH → Rh(HCOO)(CO)2 + EtCpH (EtCp is ethylcyclopentadienyl, C7H9)", "note": "Its own record has doubts.", "ωB97M-V": 93.7, "PW6B95-D3(BJ)": 96.0, "PBE0-D3(BJ)": 80.9, "r²SCAN-D4": 63.3}, {"member": "Rh(EtCp)(CO)2 + HCl → RhCl(CO)2 + EtCpH (EtCp is ethylcyclopentadienyl, C7H9)", "ωB97M-V": 97.8, "PW6B95-D3(BJ)": 92.0, "PBE0-D3(BJ)": 84.5, "r²SCAN-D4": 77.0}, {"member": "Rh(EtCp)(CO)2 + HI → RhI(CO)2 + EtCpH (EtCp is ethylcyclopentadienyl, C7H9)", "ωB97M-V": 76.4, "PW6B95-D3(BJ)": 66.6, "PBE0-D3(BJ)": 55.1, "r²SCAN-D4": 51.7}, {"member": "Rh(EtCp)(CO)2 + N2H4 → Rh(NH2NH)(CO)2 + EtCpH (EtCp is ethylcyclopentadienyl, C7H9)", "ωB97M-V": 122.9, "PW6B95-D3(BJ)": 122.8, "PBE0-D3(BJ)": 105.3, "r²SCAN-D4": 88.0}, {"member": "Rh(EtCp)(CO)2 + PH3 → Rh(PH2)(CO)2 + EtCpH (EtCp is ethylcyclopentadienyl, C7H9)", "ωB97M-V": 98.9, "PW6B95-D3(BJ)": 90.3, "PBE0-D3(BJ)": 64.6, "r²SCAN-D4": 64.5}, {"member": "Rh(EtCp)(CO)2 + SiH4 → Rh(SiH3)(CO)2 + EtCpH (EtCp is ethylcyclopentadienyl, C7H9)", "note": "Its own record has doubts.", "ωB97M-V": 141.0, "PW6B95-D3(BJ)": 135.8, "PBE0-D3(BJ)": 118.3, "r²SCAN-D4": 118.7}], "agreement": {"margin": 4.0, "all methods": {"on_each_member's_sign": {"agree": 13, "disagree": 0}, "on_each_pair's_order": {"agree": 60, "disagree": 7, "too_close_to_tell": 11}}, "PW6B95-D3(BJ) against ωB97M-V": {"on_each_member's_sign": {"agree": 13, "disagree": 0}, "on_each_pair's_order": {"agree": 67, "disagree": 1, "too_close_to_tell": 10}, "mean_difference": -4.21, "mean_absolute_difference_as_percent_of_the_mean_size": 6.8, "mean_absolute_difference_in_changes_between_members_as_percent_of_their_mean_size": 14.0}, "PBE0-D3(BJ) against ωB97M-V": {"on_each_member's_sign": {"agree": 13, "disagree": 0}, "on_each_pair's_order": {"agree": 65, "disagree": 2, "too_close_to_tell": 11}, "mean_difference": -15.8, "mean_absolute_difference_as_percent_of_the_mean_size": 18.7, "mean_absolute_difference_in_changes_between_members_as_percent_of_their_mean_size": 26.9}, "r²SCAN-D4 against ωB97M-V": {"on_each_member's_sign": {"agree": 13, "disagree": 0}, "on_each_pair's_order": {"agree": 63, "disagree": 5, "too_close_to_tell": 10}, "mean_difference": -22.7, "mean_absolute_difference_as_percent_of_the_mean_size": 26.9, "mean_absolute_difference_in_changes_between_members_as_percent_of_their_mean_size": 32.4}}}]}